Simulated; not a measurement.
{"material": "Cmc2₁ Gd₃GaO₆(110) on F-43m GaSb(110)", "family": "junctions of semiconductors and insulators", "design": {"substrate": "GaSb", "film": "Gd3GaO6", "fit": 1}, "method": "One abrupt interface between two stoichiometric slabs in vacuum, at 0 K, with the film strained to the substrate. Indices are on the axes of each space group's standard setting. Each crystal was relaxed beforehand in r²SCAN+rVV10 in VASP. The learned potential PET-MAD ranked its faces and endings, and with D3 chose the arrangement, and but for magnetic metals and some other magnets set the film's thinning and inner displacements and each slab's far face, which DFT holds as they are. r²SCAN+rVV10 in our DFT code (PAW, 480 eV, dipole correction) relaxed up to 6 Å on each side of the interface, and the same atoms of each slab alone, for up to three pairs of endings. The values are those of the pair with the highest work of separation less the cost of its two cuts, which is the potential's less what the bare slabs gain in DFT. Band edges are those of the unstrained bulk crystals in HSE06, plus any spin–orbit shift from r²SCAN in VASP, lined up by the atoms' potentials in each slab's middle, and followed to the interface along any field there.", "check_against_measurements": {"summary": "The valence offsets were compared with published measurements on 103 pairs, whatever face was measured, and the conduction offsets on 40, many of them derived from measured gaps. They were 0.91 and 0.93 eV off (root mean square). Half of the valence offsets were within 0.38 eV, but 19 missed by over 1 eV, and the worst by 3.9 eV. Sorted afterwards, those with a face that is said to be made neutral by a partly filled plane, or with a warning of a field, did no better than predicting no change, and those with a gap of over 6 eV were about 1.2 eV off. The work and the dipole are unchecked. About a fifth of the library was added after this comparison: most of its magnets, ordered alloys and semimetals, every crystal of over 24 atoms, and those with Pr, Nd or a noble gas.", "properties": {"valence offset": {"bar": "missed, with a mean error in a change of 0.92 eV, against a bar of 0.35 and 1.76 for predicting no change", "least_change_taken_as_resolved": "0.95 eV"}, "conduction offset": {"bar": "missed, with a mean error in a change of 0.70 eV, against a bar of 0.35 and 1.42 for predicting no change", "least_change_taken_as_resolved": "0.95 eV"}}}, "known_limit": "Where our DFT code holds a lanthanide's 4f shell in the core, it uses pslibrary's PAW files with an added f projector. That projector was set by agreement with VASP, so a repeat in VASP isn't wholly independent. Our DFT code often warns that a k-mesh, which is shifted off Γ, lacks the crystal's symmetry. For 107 bulk crystals with that warning, the HSE06 gaps were within 0.1 eV of VASP's. Its effect on the slabs is untested.", "warnings": ["The 4f electrons of Gd are held in the core, as for a trivalent atom, by pslibrary's PAW files with an added f projector that was set by agreement with VASP.", "Nothing tests how far the two crystals would react in time, or whether this interface could be grown. Other faces, endings or oxygen contents can give very different values."], "substrate": {"formula": "GaSb", "space_group": "F-43m", "lattice_lengths_A": [6.11, 6.11, 6.11], "face": "(110)", "cells_in_the_ending": 1, "outer_planes_before_relaxing": "GaSb, GaSb at 2.2 Å", "on_the_relaxed_bare_face": "each element's outermost atom lies at a depth of 0.0 Å for Sb and 0.8 Å for Ga", "hse06_gap_eV": 0.61, "r2scan_rvv10_gap_without_spin_orbit_coupling_eV": 0.49, "spin_orbit_coupling_included": true, "bare_ionisation_energy_eV": 4.57, "bare_electron_affinity_eV": 3.95}, "film": {"formula": "Gd3GaO6", "space_group": "Cmc2_1", "lattice_lengths_A": [8.907, 11.164, 5.448], "face": "(110)", "cells_in_the_ending": 1, "outer_planes_before_relaxing": "O, GdO at 0.4 Å, GaO at 1.2 Å, GdO at 1.9 Å", "on_the_relaxed_bare_face": "each element's outermost atom lies at a depth of 0.0 Å for O, 0.2 Å for Gd and 0.7 Å for Ga", "note": "The lattice lengths are the unstrained crystal's, and the bare levels the strained film's.", "hse06_gap_eV": 5.33, "r2scan_rvv10_gap_without_spin_orbit_coupling_eV": 4.24, "spin_orbit_coupling_included": true, "bare_ionisation_energy_eV": 6.09, "bare_electron_affinity_eV": 0.76}, "fit": "2 cells of Gd₃GaO₆(110) on 3 of GaSb(110), with [1-10] along [1-1-2], in 79.2 Å² and 186 atoms; the film is strained by +4.8% and −2.9% in the plane and −0.9% along its normal", "values": {"valence_offset_eV": -2.56, "conduction_offset_eV": 2.15, "work_of_separation_J_per_m2": 0.51, "shortest_distance_across_A": 1.94, "interface_dipole_eV": -1.04, "alignment": "straddling (type I), with the lower conduction edge in GaSb and the higher valence edge in GaSb"}, "standard_errors": {}, "definitions": {"valence_offset_eV": "The film's valence edge less the substrate's.", "conduction_offset_eV": "The film's conduction edge less the substrate's.", "work_of_separation_J_per_m2": "The energy to part the interface into two relaxed slabs, with the film still strained.", "shortest_distance_across_A": "The shortest distance between an atom of the substrate and one of the film.", "interface_dipole_eV": "How far joining raises the film's levels against the substrate's, from where a common vacuum level puts them."}, "search": ["the learned potential PET-MAD, with D3's dispersion, relaxed 32 placings, and has a work of separation of 0.53 J/m² for this one", "GaSb ends, before relaxing and in one cell of its face, in GaSb, GaSb at 2.2 Å", "Gd₃GaO₆ ends, before relaxing and in one cell of its face, in O, GdO at 0.4 Å, GaO at 1.2 Å, GdO at 1.9 Å", "the potential has no spin, and was given Y in place of Gd"], "other_endings": [], "bonding": "shortest distance across 1.94 Å (O–Ga, the film's atom first); contacts within 1.17 times their covalent radii and 0.7 Å of both atoms' shortest: O–Ga 1.3 per nm² at 1.94 Å, Gd–Sb 2.5 per nm² at 3.27–3.30 Å, Gd–Ga 1.3 per nm² at 3.42 Å", "structure": {"cell_A": [[4.32, 6.11, 0.0], [-8.64, 6.11, 0.0], [0.0, 0.0, 57.6]], "symbols": "Ga Sb Ga Sb Ga Sb Ga Sb Ga Sb Ga Sb Ga Sb Ga Sb Ga Sb Ga Sb Ga Sb Ga Sb Ga Sb Ga Sb Ga Sb Ga Sb Ga Sb Ga Sb Ga Sb Ga Sb Ga Sb Ga Sb Ga Sb Ga Sb Ga Sb Ga Sb Ga Sb Ga Sb Ga Sb Ga Sb Ga Sb Ga Sb Ga Sb O Gd O Ga O Gd O O Gd O O Gd O O Gd O Ga O Gd O O Gd O Ga O Gd O O Gd O O Gd O O Gd O Ga O Gd O O Gd O Ga O Gd O O Gd O O Gd O O Gd O Ga O Gd O O Gd O Ga O Gd O O Gd O O Gd O O Gd O Ga O Gd O O Gd O Ga O Gd O O Gd O O Gd O O Gd O Ga O Gd O O Gd O Ga O Gd O O Gd O O Gd O O Gd O Ga O Gd O", "substrate_atoms": 66, "positions_from_the_learned_potential_A": [[-0.01, 6.57, 7.68], [-2.17, 7.85, 6.9], [-2.16, 9.14, 9.24], [-4.32, 4.57, 9.36], [-4.32, 6.12, 11.51], [-2.16, 7.66, 11.47], [-2.16, 9.16, 13.65], [-4.32, 10.69, 13.65], [-4.32, 6.11, 15.81], [-2.16, 7.64, 15.81], [-2.16, 9.16, 17.97], [-4.32, 10.69, 17.97], [-4.32, 6.11, 20.13], [-2.16, 7.64, 20.13], [-2.16, 9.16, 22.29], [-4.32, 10.69, 22.29], [-4.31, 6.11, 24.43], [-2.18, 7.66, 24.46], [-2.24, 9.22, 26.62], [-4.34, 10.81, 26.8], [-4.34, 6.46, 28.14], [-2.24, 7.79, 28.86], [-4.33, 6.57, 7.68], [-6.49, 7.85, 6.9], [-6.48, 9.14, 9.24], [-4.32, 10.68, 9.36], [0.0, 0.01, 11.51], [-6.48, 7.66, 11.47], [-6.48, 9.16, 13.65], [0.0, 4.58, 13.65], [0.0, 0.0, 15.81], [-6.48, 7.64, 15.81], [2.16, 3.05, 17.97], [0.0, 4.58, 17.97], [0.0, 0.0, 20.13], [-6.48, 7.64, 20.13], [-6.48, 9.16, 22.29], [0.0, 4.58, 22.29], [-4.31, 12.19, 24.52], [-6.47, 7.64, 24.43], [-6.41, 9.18, 26.58], [-0.0, 4.53, 26.57], [-0.02, 0.23, 29.08], [-6.4, 7.83, 28.81], [-0.01, 0.46, 7.68], [-2.17, 1.74, 6.9], [-2.16, 3.03, 9.24], [0.0, 4.57, 9.36], [0.0, 6.12, 11.51], [-2.16, 1.55, 11.47], [-2.16, 3.05, 13.65], [-4.32, 4.58, 13.65], [0.0, 6.11, 15.81], [2.16, 7.64, 15.81], [-2.16, 3.05, 17.97], [-4.32, 4.58, 17.97], [0.0, 6.11, 20.13], [2.16, 7.64, 20.13], [-2.16, 3.05, 22.29], [-4.32, 4.58, 22.29], [-0.02, 6.12, 24.44], [2.17, 7.61, 24.45], [-2.13, 2.91, 26.7], [-4.29, 4.46, 26.52], [0.03, 6.56, 28.18], [-2.22, 1.76, 29.11], [-3.92, 7.83, 50.7], [-2.2, 9.23, 50.47], [-5.92, 5.21, 50.46], [-4.37, 6.14, 50.03], [1.34, 1.96, 49.69], [-5.32, 8.95, 49.12], [3.51, 5.26, 49.22], [-3.19, 9.7, 48.68], [-7.23, 5.94, 48.62], [-5.06, 6.85, 48.35], [2.27, 3.47, 47.28], [2.52, 5.91, 47.1], [0.32, 0.74, 46.86], [-6.32, 5.04, 46.65], [-4.23, 5.97, 46.47], [-3.83, 8.28, 45.88], [-5.4, 9.2, 45.76], [3.41, 4.87, 45.18], [-7.48, 5.87, 45.03], [-6.8, 8.61, 44.66], [-5.2, 6.29, 44.19], [-2.87, 7.85, 43.82], [-2.6, 10.13, 43.68], [-5.29, 4.77, 43.09], [-8.24, 6.62, 42.95], [-6.2, 7.78, 42.39], [2.63, 3.98, 42.15], [-4.07, 8.28, 42.0], [-3.86, 10.64, 41.7], [-5.9, 5.55, 41.51], [1.34, 2.06, 40.44], [1.54, 4.55, 40.26], [3.69, 5.52, 39.96], [-2.97, 9.8, 39.81], [-5.16, 4.63, 39.57], [-4.77, 6.92, 39.0], [-6.36, 7.85, 38.87], [2.45, 3.52, 38.28], [-4.12, 10.63, 38.13], [-7.76, 7.26, 37.76], [-6.15, 4.94, 37.29], [-3.83, 6.49, 36.92], [-3.56, 8.78, 36.78], [-1.93, 9.51, 36.24], [-4.85, 11.4, 36.09], [-7.13, 6.43, 35.49], [1.68, 2.63, 35.26], [-5.01, 6.96, 35.09], [-4.81, 9.29, 34.8], [-2.59, 10.29, 34.7], [0.37, 0.68, 33.58], [0.55, 3.2, 33.35], [2.79, 4.29, 33.15], [-3.87, 8.54, 32.74], [-1.63, 9.46, 32.87], [-5.79, 5.5, 32.25], [-7.27, 6.48, 32.01], [-6.92, 8.26, 31.73], [-5.15, 9.45, 31.38], [-4.29, 11.71, 30.88], [0.4, 4.77, 50.7], [2.12, 6.17, 50.47], [-1.6, 2.15, 50.46], [-0.05, 3.08, 50.03], [-2.98, 5.02, 49.69], [-1.0, 5.89, 49.12], [-0.81, 8.31, 49.22], [1.13, 6.64, 48.68], [-2.91, 2.89, 48.62], [-0.74, 3.8, 48.35], [-2.05, 6.52, 47.28], [-1.8, 8.96, 47.1], [-4.0, 3.79, 46.86], [-2.0, 1.99, 46.65], [0.09, 2.91, 46.47], [0.49, 5.22, 45.88], [-1.08, 6.15, 45.76], [-0.91, 7.93, 45.18], [-3.16, 2.82, 45.03], [-2.48, 5.56, 44.66], [-0.88, 3.24, 44.19], [1.45, 4.79, 43.82], [1.72, 7.08, 43.68], [-0.97, 1.71, 43.09], [-3.92, 3.56, 42.95], [-1.88, 4.72, 42.39], [-1.69, 7.03, 42.15], [0.25, 5.23, 42.0], [0.46, 7.59, 41.7], [-1.58, 2.5, 41.51], [-2.98, 5.12, 40.44], [-2.78, 7.6, 40.26], [-0.63, 8.57, 39.96], [1.35, 6.75, 39.81], [-0.84, 1.57, 39.57], [-0.45, 3.86, 39.0], [-2.04, 4.79, 38.87], [-1.87, 6.57, 38.28], [0.2, 7.57, 38.13], [-3.44, 4.2, 37.76], [-1.83, 1.88, 37.29], [0.49, 3.44, 36.92], [0.76, 5.72, 36.78], [2.39, 6.45, 36.25], [-0.54, 8.35, 36.09], [-2.82, 3.4, 35.52], [-2.64, 5.67, 35.33], [-0.69, 3.9, 35.13], [-0.53, 6.21, 34.88], [1.72, 7.24, 34.71], [-3.89, 3.88, 33.65], [-3.77, 6.21, 33.35], [-1.67, 7.23, 33.3], [0.44, 5.47, 32.81], [2.57, 6.51, 32.88], [-1.42, 2.54, 32.34], [-2.96, 3.46, 32.0], [-2.64, 5.21, 31.54], [-0.87, 6.47, 31.48], [-0.06, 8.53, 31.42]], "relaxed_positions_A": [[-0.01, 6.57, 7.68], [-2.17, 7.85, 6.9], [-2.16, 9.14, 9.24], [-4.32, 4.57, 9.36], [-4.32, 6.12, 11.51], [-2.16, 7.66, 11.47], [-2.16, 9.16, 13.65], [-4.32, 10.69, 13.65], [-4.32, 6.11, 15.81], [-2.16, 7.64, 15.81], [-2.16, 9.16, 17.97], [-4.32, 10.69, 17.97], [-4.32, 6.11, 20.13], [-2.16, 7.64, 20.13], [-2.16, 9.16, 22.29], [-4.32, 10.69, 22.29], [-4.32, 6.11, 24.44], [-2.18, 7.65, 24.45], [-2.24, 9.22, 26.58], [-4.33, 10.81, 26.81], [-4.31, 6.44, 28.19], [-2.22, 7.85, 28.84], [-4.33, 6.57, 7.68], [-6.49, 7.85, 6.9], [-6.48, 9.14, 9.24], [-4.32, 10.68, 9.36], [0.0, 0.01, 11.51], [-6.48, 7.66, 11.47], [-6.48, 9.16, 13.65], [0.0, 4.58, 13.65], [0.0, 0.0, 15.81], [-6.48, 7.64, 15.81], [2.16, 3.05, 17.97], [0.0, 4.58, 17.97], [0.0, 0.0, 20.13], [-6.48, 7.64, 20.13], [-6.48, 9.16, 22.29], [0.0, 4.58, 22.29], [-4.3, 12.19, 24.52], [-6.47, 7.64, 24.43], [-6.4, 9.17, 26.56], [0.01, 4.52, 26.57], [-0.0, 0.24, 29.07], [-6.41, 7.82, 28.8], [-0.01, 0.46, 7.68], [-2.17, 1.74, 6.9], [-2.16, 3.03, 9.24], [0.0, 4.57, 9.36], [0.0, 6.12, 11.51], [-2.16, 1.55, 11.47], [-2.16, 3.05, 13.65], [-4.32, 4.58, 13.65], [0.0, 6.11, 15.81], [2.16, 7.64, 15.81], [-2.16, 3.05, 17.97], [-4.32, 4.58, 17.97], [0.0, 6.11, 20.13], [2.16, 7.64, 20.13], [-2.16, 3.05, 22.29], [-4.32, 4.58, 22.29], [-0.01, 6.12, 24.44], [2.18, 7.61, 24.44], [-2.14, 2.94, 26.66], [-4.3, 4.47, 26.53], [0.03, 6.58, 28.17], [-2.19, 1.76, 29.06], [-3.92, 7.83, 50.79], [-2.2, 9.23, 50.56], [-5.92, 5.21, 50.54], [-4.37, 6.14, 50.11], [1.34, 1.97, 49.78], [-5.32, 8.95, 49.21], [3.51, 5.26, 49.31], [-3.19, 9.7, 48.76], [-7.23, 5.95, 48.71], [-5.06, 6.85, 48.44], [2.28, 3.47, 47.37], [2.52, 5.91, 47.19], [0.32, 0.74, 46.95], [-6.32, 5.05, 46.74], [-4.23, 5.97, 46.56], [-3.83, 8.28, 45.97], [-5.4, 9.21, 45.85], [3.41, 4.88, 45.26], [-7.48, 5.88, 45.12], [-6.8, 8.62, 44.75], [-5.19, 6.3, 44.28], [-2.87, 7.85, 43.91], [-2.6, 10.14, 43.77], [-5.29, 4.77, 43.18], [-8.24, 6.62, 43.04], [-6.2, 7.78, 42.48], [2.63, 3.98, 42.24], [-4.07, 8.29, 42.08], [-3.86, 10.64, 41.79], [-5.9, 5.55, 41.6], [1.34, 2.07, 40.53], [1.54, 4.55, 40.35], [3.69, 5.52, 40.04], [-2.97, 9.81, 39.9], [-5.16, 4.63, 39.66], [-4.77, 6.92, 39.09], [-6.36, 7.85, 38.95], [2.45, 3.52, 38.37], [-4.12, 10.63, 38.22], [-7.76, 7.26, 37.85], [-6.15, 4.94, 37.38], [-3.83, 6.49, 37.01], [-3.56, 8.78, 36.87], [-1.93, 9.52, 36.31], [-4.87, 11.4, 36.13], [-7.14, 6.44, 35.55], [1.68, 2.63, 35.31], [-5.01, 6.98, 35.14], [-4.8, 9.3, 34.84], [-2.55, 10.29, 34.75], [0.37, 0.67, 33.59], [0.57, 3.21, 33.38], [2.78, 4.29, 33.16], [-3.88, 8.55, 32.77], [-1.64, 9.45, 32.86], [-5.81, 5.51, 32.24], [-7.29, 6.49, 32.0], [-6.93, 8.27, 31.69], [-5.14, 9.47, 31.36], [-4.31, 11.74, 30.87], [0.41, 4.77, 50.79], [2.12, 6.18, 50.56], [-1.6, 2.15, 50.54], [-0.05, 3.09, 50.11], [-2.98, 5.02, 49.78], [-1.0, 5.89, 49.21], [-0.81, 8.32, 49.31], [1.13, 6.64, 48.76], [-2.91, 2.89, 48.71], [-0.74, 3.8, 48.44], [-2.05, 6.52, 47.37], [-1.8, 8.97, 47.19], [-4.0, 3.79, 46.95], [-2.0, 1.99, 46.74], [0.09, 2.92, 46.56], [0.49, 5.22, 45.97], [-1.08, 6.15, 45.85], [-0.91, 7.93, 45.26], [-3.16, 2.82, 45.12], [-2.48, 5.56, 44.75], [-0.87, 3.24, 44.28], [1.45, 4.8, 43.91], [1.72, 7.08, 43.77], [-0.97, 1.72, 43.18], [-3.92, 3.57, 43.04], [-1.88, 4.72, 42.48], [-1.69, 7.04, 42.24], [0.25, 5.23, 42.08], [0.46, 7.59, 41.79], [-1.58, 2.5, 41.6], [-2.98, 5.12, 40.53], [-2.78, 7.6, 40.35], [-0.63, 8.57, 40.04], [1.35, 6.75, 39.9], [-0.84, 1.57, 39.66], [-0.45, 3.87, 39.09], [-2.03, 4.8, 38.95], [-1.87, 6.57, 38.37], [0.2, 7.57, 38.22], [-3.44, 4.2, 37.85], [-1.83, 1.89, 37.38], [0.49, 3.44, 37.01], [0.76, 5.72, 36.87], [2.39, 6.46, 36.32], [-0.56, 8.34, 36.14], [-2.82, 3.4, 35.58], [-2.66, 5.68, 35.36], [-0.68, 3.92, 35.18], [-0.52, 6.22, 34.91], [1.75, 7.24, 34.76], [-3.89, 3.87, 33.67], [-3.79, 6.21, 33.37], [-1.69, 7.2, 33.27], [0.44, 5.47, 32.85], [2.56, 6.54, 32.87], [-1.41, 2.6, 32.36], [-2.97, 3.47, 31.99], [-2.71, 5.21, 31.49], [-0.88, 6.41, 31.45], [-0.04, 8.5, 31.43]], "largest_force_eV_per_A": 0.02}, "run_times": ["structure search with the learned potential PET-MAD and D3 (186 atoms): 300 s on 16 vCPUs (AMD EPYC).", "r²SCAN+rVV10 potentials and edges of a bulk crystal in our DFT code (2 atoms): 4 s on 16 vCPUs (AMD EPYC).", "HSE06 band edges of a bulk crystal in our DFT code (2 atoms): 8 s on 16 vCPUs (AMD EPYC).", "r²SCAN+rVV10 potentials and edges of a bulk crystal in our DFT code (20 atoms): 8 s on 16 vCPUs (AMD EPYC).", "HSE06 band edges of a bulk crystal in our DFT code (20 atoms): 67 s on 60 vCPUs (AMD EPYC).", "r²SCAN+rVV10 relaxation of a slab in our DFT code, 2 runs (120 to 186 atoms): 389 to 4,248 s each on 16 vCPUs (AMD EPYC).", "r²SCAN+rVV10 single point of a slab in our DFT code, 2 runs (120 to 186 atoms): 283 to 3,272 s each on 16 vCPUs (AMD EPYC, Intel Xeon).", "r²SCAN+rVV10 relaxation of a slab in our DFT code (66 atoms): 46 s on 16 vCPUs (AMD EPYC).", "r²SCAN+rVV10 single point of a slab in our DFT code (66 atoms): 49 s on 16 vCPUs (AMD EPYC)."]}